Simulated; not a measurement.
{"formula": "Rb2Pt(OH)6", "space_group": "R-3", "property": "orbital make-up of the electronic states", "method": {"name": "r²SCAN, with Löwdin's projections of the states", "program": "our DFT code", "known_error": "In our tests on 61 crystals, our DFT code and VASP agreed within 0.05 eV on a centre and 1 point on a share nine times in ten, but another choice of orbitals often changes a share by 10 to 60% of itself, and typically moves a centre by 0.1 eV, or by 0.3 for an early metal's d and 0.7 for a metal's p."}, "notes": ["Our DFT code projects the states on free atoms' orbitals, made orthogonal by Löwdin's method, and our own script averages over energy, so counts and shares are approximate.", "A shell's centre is the mean energy of the middle 80% of its filled states, over all its element's atoms, and its marks are the means around their 10% and 90% points. Its count includes its share of the bonds, so a formally empty shell has one too.", "What a shell has below the lowest energy that is counted, as in the 2s bands of N, O and F, is left out, so its count can be short.", "Energies are from the valence-band top, and states are counted down to −12 eV, or −17 for Rb 4p. A shell may have gaps between its marks, so its centre is a mean and needn't be a level. Weight in a distant band can pull a mark far out, and the centre too.", "The shares of the highest filled and the lowest empty state are means over any states that are degenerate with them. Those within 0.3 eV can differ, since a flatter band nearby can outweigh that state.", "The rest of the states lies in shells that aren't named, such as most elements' outer s, or in no orbital, as between the atoms. Most metals' empty p shells aren't projected on, so their neighbours' counts and shares take in part of that weight.", "These states are calculated without spin–orbit coupling, which would split Pt 5d and Rb 4p.", "The remaining notes are on the crystal's structure and ground state.", "In our tests on compounds of Rh, Ir, Pd, Pt or Au with oxygen or a halogen, the gap in r²SCAN was typically 30 to 50% narrower than HSE06's, which may itself be too wide."], "values": {"filled_shells": {"Rb 4p": {"electrons_per_atom": 6.0, "centre_eV": -9.41, "lower_mark_eV": -9.6, "upper_mark_eV": -8.9}, "Pt 5d": {"electrons_per_atom": 7.7, "centre_eV": -3.14, "lower_mark_eV": -6.8, "upper_mark_eV": -0.2}, "O 2p": {"electrons_per_atom": 5.0, "centre_eV": -3.47, "lower_mark_eV": -6.7, "upper_mark_eV": -1.0}, "H 1s": {"electrons_per_atom": 0.3, "centre_eV": -6.15, "lower_mark_eV": -7.4, "upper_mark_eV": -3.1}}, "shares_within_0.3_eV_of_the_valence_band_top_percent": {"O 2p": 53, "Pt 5d": 43, "the rest": 3}, "shares_within_0.3_eV_of_the_conduction_band_bottom_percent": {"Pt 5d": 47, "O 2p": 35, "H 1s": 5, "the rest": 13}, "shares_of_the_highest_filled_state_percent": {"O 2p": 55, "Pt 5d": 42, "the rest": 3}, "shares_of_the_lowest_empty_state_percent": {"Pt 5d": 48, "O 2p": 31, "H 1s": 5, "the rest": 16}}, "structure": {"cell": {"a": 6.64, "c": 12.974}, "sites": [["Rb", "6c", 0, 0, 0.29], ["Pt", "3a", 0, 0, 0], ["O", "18f", 0.0554, 0.4729, 0.7585], ["H", "18f", 0.0292, 0.5825, 0.7978]], "relaxed_in": "r²SCAN", "starting_structure": "a guess, made by putting other elements into another crystal's structure, and relaxing or resizing it with learned potentials"}, "ground_state": {"method": "r²SCAN", "program": "our DFT code", "energy_above_hull_meV_per_atom": 0, "magnetic_order": "none"}, "notes_on_the_results": {"notes": ["The highest energy at which Rb 4p holds most of the states is −9.21 eV, and the next band begins 1.95 eV above that."]}, "run_times": {"this_property": ["Our DFT code, r²SCAN single point with density of states (15 atoms, 5×5×5 k-mesh, 11×11×11 k-mesh for the density of states): 12 s on 16 vCPUs (AMD EPYC)."]}}